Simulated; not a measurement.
{"title": "Ordered monolayers of R–COOH (R = 1H,1H,2H,2H-perfluorohexyl) on bare wurtzite ZnO(10-10)", "method": "Plane-wave PAW DFT in VASP 6.6.1, at 0 K with no vibrations. rev-vdW-DF2 relaxed the structures, and r²SCAN+rVV10, optB88-vdW and BEEF-vdW are single points on those. The three vdW-DFs use VASP's recommended PAW datasets at 500 eV, and r²SCAN+rVV10 harder ones at 600 eV. The single points have real-space projectors, a dipole correction and on a metal a finer mesh of k-points than the relaxations. Smearing is Gaussian, of 0.15 eV on a metal and otherwise 0.03, and energies are extrapolated to none. At each density, rigid molecules with extended chains were packed from random starts, the learned potential PET-MAD-S with D3 relaxed and varied the best of those, and DFT relaxed the lowest few. The free molecule is the lowest of up to four conformers, with its chain extended. A second search on the potential began from the lowest arrangements of the heads and their protons that it had found with ethyl tails.", "known_errors": "This kind of calculation missed our marks against measured monolayers, each of which was compared at its measured density, or else at the one with the lowest energy per molecule. For 33 layers the change of work function was off by 0.5 to 0.6 eV (69 to 87%, by the functional), mostly too negative, which is about as poor as guessing one value. Only 8 of those were measured from a clean face, and there rev-vdW-DF2 was off by 0.4 eV (56%). The tilts of 22 were off by 23° (109%), mostly too large. The thicknesses of 13 were off by 18%, and the densities of 18 by 19%, both mostly too small. The energies are unchecked. A second, harder search of 55 random layers found a packing over 0.1 eV lower for 3 of them, by up to 0.3 eV (16%). It moved their changes of work function, which depend strongly on the packing, by about 0.14 eV (12%) on average, and by up to 1.6 eV. Finer k-points moved 16 layers' energies by at most 0.02 eV (0.3% on average). The layer is a perfect crystal with at most three molecules in its cell, on a flat face. So small a cell can space the heads unevenly, which overstates a layer's crowding. A real layer has disordered chains, domains and pinholes, and may rebuild the face, as thiolates do on Cu, Ag and Au by binding adatoms. The search started from the stated form of the head, with acidic protons free to move, so another form may be lower. No barrier to forming the layer, or to its falling apart, was calculated. The energies leave out the entropy that a gas loses on binding, and any solvent, so they don't by themselves say which density forms. ", "face": {"name": "bare wurtzite ZnO(10-10)", "made": "The slab was cut from the bulk crystal, with 4 bilayers, of which the lowest 2 are held. Its back is bare and relaxed. It keeps the lattice constants of r²SCAN+rVV10, and was relaxed again in each layer's own cell."}, "molecule": {"formula": "C₇H₅F₉O₂", "smiles": "OC(=O)CCC(F)(F)C(F)(F)C(F)(F)C(F)(F)F", "R": "1H,1H,2H,2H-perfluorohexyl"}, "equation": "R–COOH → RCOO* + H*", "notation": "* marks what is on the face, and a negative energy is downhill from the clean face and the gas. The H* is on one of the face's anions. A tilt is from the face's normal, and the thickness runs from the clean face's highest atom to each molecule's highest, both other than H, and is averaged over the cell's molecules. The change of work function is that of the vacuum level over the face, against that under the slab. It leaves out band bending.", "layers": [{"molecules_per_nm²": 2.98, "area_per_molecule_Å²": 33.5, "molecules_in_the_cell": 1, "k_points": "3×3", "energy_of_the_equation_per_molecule_eV": {"rev-vdW-DF2": -2.81, "r²SCAN+rVV10": -3.14, "optB88-vdW": -3.22, "BEEF-vdW": -2.74}, "energy_per_area_in_rev-vdW-DF2_eV_per_nm²": -8.4, "change_of_work_function_eV": {"rev-vdW-DF2": 0.44, "r²SCAN+rVV10": 0.51, "optB88-vdW": 0.45, "BEEF-vdW": 0.55}, "tilt_of_each_tail_degrees": [49], "thickness_Å": 8.3, "gauche_bonds_within_the_cell's_tails": 0, "each_molecule's_bonds_to_the_face_Å": ["O–Zn 1.98, O–Zn 2.04"], "packings_relaxed_with_the_potential": 216, "DFT's_other_packings_above_it_eV_per_molecule": [0.07, 0.07]}, {"molecules_per_nm²": 2.39, "area_per_molecule_Å²": 41.9, "molecules_in_the_cell": 2, "k_points": "1×3", "energy_of_the_equation_per_molecule_eV": {"rev-vdW-DF2": -2.77, "r²SCAN+rVV10": -3.09, "optB88-vdW": -3.14, "BEEF-vdW": -2.65}, "energy_per_area_in_rev-vdW-DF2_eV_per_nm²": -6.6, "change_of_work_function_eV": {"rev-vdW-DF2": 0.33, "r²SCAN+rVV10": 0.38, "optB88-vdW": 0.33, "BEEF-vdW": 0.41}, "tilt_of_each_tail_degrees": [64, 52], "thickness_Å": 7.4, "gauche_bonds_within_the_cell's_tails": 0, "each_molecule's_bonds_to_the_face_Å": ["O–Zn 1.98, O–Zn 2.04", "O–Zn 1.98, O–Zn 2.04"], "packings_relaxed_with_the_potential": 468, "DFT's_other_packings_above_it_eV_per_molecule": [0.04, 0.05]}, {"molecules_per_nm²": 1.99, "area_per_molecule_Å²": 50.3, "molecules_in_the_cell": 1, "k_points": "2×3", "energy_of_the_equation_per_molecule_eV": {"rev-vdW-DF2": -2.9, "r²SCAN+rVV10": -3.27, "optB88-vdW": -3.36, "BEEF-vdW": -2.74}, "energy_per_area_in_rev-vdW-DF2_eV_per_nm²": -5.8, "change_of_work_function_eV": {"rev-vdW-DF2": 0.12, "r²SCAN+rVV10": 0.16, "optB88-vdW": 0.12, "BEEF-vdW": 0.18}, "tilt_of_each_tail_degrees": [83], "thickness_Å": 5.4, "gauche_bonds_within_the_cell's_tails": 0, "each_molecule's_bonds_to_the_face_Å": ["O–Zn 1.98, O–Zn 2.04"], "packings_relaxed_with_the_potential": 236, "DFT's_other_packings_above_it_eV_per_molecule": [0.15, 0.19]}], "between_the_densities": {"molecules_per_nm²_with_the_lowest_energy_per_molecule": {"rev-vdW-DF2": 1.99, "r²SCAN+rVV10": 1.99, "optB88-vdW": 1.99, "BEEF-vdW": 1.99}, "one_density_is_within_0.05_eV_of_the_lowest_in_every_method": true, "energy_of_each_added_molecule_eV": {"from 1.99 to 2.39 per nm²": {"rev-vdW-DF2": -2.1, "r²SCAN+rVV10": -2.2, "optB88-vdW": -2.1, "BEEF-vdW": -2.2}, "from 2.39 to 2.98 per nm²": {"rev-vdW-DF2": -3.0, "r²SCAN+rVV10": -3.3, "optB88-vdW": -3.5, "BEEF-vdW": -3.1}}, "note": "An added molecule's energy is a small difference between two layers, which magnifies their errors several times."}, "structure_of_one_layer": {"molecules_per_nm²": 2.98, "cell_Å": [[-3.226, 5.196, 0.0], [-3.226, -5.196, 0.0], [0.0, 0.0, 42.0]], "atoms_Å": ["Zn -4.84 0.16 1.34 held", "O -1.61 1.97 1.00 held", "Zn -3.23 2.58 1.82 held", "O -3.23 4.54 1.96 held", "Zn -3.23 5.18 3.88 held", "O -3.22 1.94 3.77 held", "Zn -1.61 2.56 4.68 held", "O -4.84 -0.67 4.76 held", "Zn -4.84 -0.04 6.65", "O -1.62 1.95 6.60", "Zn -3.22 2.53 7.62", "O -3.23 4.52 7.60", "Zn -3.13 5.15 9.47", "O -3.21 1.95 9.56", "Zn -4.77 -2.60 10.47", "O -4.85 -0.68 10.50", "Zn -1.62 0.16 1.34 held", "O -4.84 1.97 1.00 held", "Zn -3.23 -2.62 1.82 held", "O -3.23 -0.66 1.96 held", "Zn -3.23 -0.02 3.88 held", "O -3.22 -3.26 3.77 held", "Zn -4.84 2.56 4.68 held", "O -1.61 -0.67 4.76 held", "Zn -1.61 -0.03 6.65", "O -4.82 1.95 6.60", "Zn -3.22 -2.62 7.54", "O -3.22 -0.63 7.62", "Zn -3.34 -0.03 9.51", "O -3.21 -3.27 9.39", "Zn -1.65 -2.69 10.43", "O -1.62 -0.67 10.41", "O -4.32 -3.75 12.09", "C -3.16 -3.83 12.63", "O -2.14 -3.15 12.29", "C -3.02 -4.83 13.76", "C -1.57 -5.09 14.17", "C -1.53 -6.07 15.32", "F -2.02 -7.30 14.92", "F -2.33 -5.63 16.36", "C -0.10 -6.31 15.91", "F 0.48 -5.10 16.17", "F 0.64 -6.93 14.92", "C -0.03 -7.18 17.21", "F -0.57 -8.41 16.95", "F -0.74 -6.58 18.20", "C 1.41 -7.42 17.77", "F 1.33 -8.27 18.82", "F 1.95 -6.26 18.20", "F 2.22 -7.97 16.84", "H -3.61 -4.43 14.61", "H -3.52 -5.76 13.46", "H -1.08 -4.15 14.48", "H -1.00 -5.51 13.32", "H -1.59 -0.22 11.29"]}, "run_times": ["rev-vdW-DF2 relaxation of a molecule in VASP, with the learned potential PET-MAD-S choosing the steps, 2 runs (23 atoms): 776 to 960 s each on 32 vCPUs (AMD EPYC).", "single points of a molecule in VASP, in rev-vdW-DF2, optB88-vdW, BEEF-vdW (23 atoms): 309 s on 32 vCPUs (AMD EPYC).", "single points of a molecule in VASP, in r²SCAN+rVV10 (23 atoms): 320 s on 32 vCPUs (AMD EPYC).", "search over packings with the learned potential PET-MAD-S and D3, 12 runs (43 to 71 atoms): 172 to 417 s each on 16 vCPUs (AMD EPYC, Intel Xeon).", "rev-vdW-DF2 relaxation in VASP, with the learned potential PET-MAD-S choosing the steps, 12 runs (55 to 126 atoms): 344 to 2,571 s each on 32 vCPUs (AMD EPYC, Intel Xeon).", "rev-vdW-DF2 relaxation in VASP, with the learned potential PET-MAD-S choosing the steps, 6 runs (32 to 48 atoms): 331 to 673 s each on 16 vCPUs (AMD EPYC).", "single points in VASP, in rev-vdW-DF2, optB88-vdW, BEEF-vdW, 4 runs (55 to 126 atoms): 599 to 2,926 s each on 32 vCPUs (AMD EPYC, Intel Xeon).", "single points in VASP, in r²SCAN+rVV10, 6 runs (32 to 126 atoms): 453 to 3,891 s each on 32 vCPUs (AMD EPYC, Intel Xeon).", "single points in VASP, in rev-vdW-DF2, with spin, 3 runs (55 to 126 atoms): 414 to 1,190 s each on 32 vCPUs (AMD EPYC).", "single points in VASP, in rev-vdW-DF2, optB88-vdW, BEEF-vdW, 2 runs (32 to 48 atoms): 1,223 to 1,798 s each on 16 vCPUs (AMD EPYC).", "search over packings with the learned potential PET-MAD-S and D3, 6 runs (102 to 126 atoms): 823 to 1,459 s each on 32 vCPUs (AMD EPYC, Intel Xeon)."]}